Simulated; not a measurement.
{"material": "Fm-3m CdF₂(110) on Pm-3m Ca₃BiN(110)", "family": "junctions of semiconductors and insulators", "design": {"substrate": "Ca3BiN", "film": "CdF2", "fit": 1}, "method": "One abrupt interface between two stoichiometric slabs in vacuum, at 0 K, with the film strained to the substrate. Indices are on the axes of each space group's standard setting. Each crystal was relaxed beforehand in r²SCAN+rVV10 in VASP. The learned potential PET-MAD ranked its faces and endings, and with D3 chose the arrangement, and but for magnetic metals and some other magnets set the film's thinning and inner displacements and each slab's far face, which DFT holds as they are. r²SCAN+rVV10 in our DFT code (PAW, 480 eV, dipole correction) relaxed up to 6 Å on each side of the interface, and the same atoms of each slab alone, for up to three pairs of endings. The values are those of the pair with the highest work of separation less the cost of its two cuts, which is the potential's. Band edges are those of the unstrained bulk crystals in HSE06, plus any spin–orbit shift, lined up by the atoms' potentials in each slab's middle, and followed to the interface along any field there. The spin–orbit shifts of Ca₃BiN are HSE06's own, on that build. They're how far the whole zone's edges move, against the mean potential, when the coupling is turned on. The spin–orbit shifts of CdF₂ are from r²SCAN in VASP.", "check_against_measurements": {"summary": "The valence offsets were compared with published measurements on 103 pairs, whatever face was measured, and the conduction offsets on 40, many of them derived from measured gaps. They were 0.91 and 0.93 eV off (root mean square). Half of the valence offsets were within 0.38 eV, but 19 missed by over 1 eV, and the worst by 3.9 eV. Sorted afterwards, those with a face that is said to be made neutral by a partly filled plane, or with a warning of a field, did no better than predicting no change, and those with a gap of over 6 eV were about 1.2 eV off. The work and the dipole are unchecked. About a fifth of the library was added after this comparison: most of its magnets, ordered alloys and semimetals, every crystal of over 24 atoms, and those with Pr, Nd or a noble gas.", "properties": {"valence offset": {"bar": "missed, with a mean error in a change of 0.92 eV, against a bar of 0.35 and 1.76 for predicting no change", "least_change_taken_as_resolved": "0.95 eV"}, "conduction offset": {"bar": "missed, with a mean error in a change of 0.70 eV, against a bar of 0.35 and 1.42 for predicting no change", "least_change_taken_as_resolved": "0.95 eV"}}}, "known_limit": "Our DFT code often warns that a k-mesh, which is shifted off Γ, lacks the crystal's symmetry. For 107 bulk crystals with that warning, the HSE06 gaps were within 0.1 eV of VASP's. Its effect on the slabs is untested.", "warnings": ["Nothing tests how far the two crystals would react in time, or whether this interface could be grown. Other faces, endings or oxygen contents can give very different values."], "caution": "Some of these results are doubtful; see the notes after them.", "substrate": {"formula": "Ca3BiN", "space_group": "Pm-3m", "lattice_lengths_A": [4.877, 4.877, 4.877], "face": "(110)", "cells_in_the_ending": 1, "outer_planes_before_relaxing": "Ca, CaBiN at 1.7 Å (the cut goes through a plane of Ca₂, and leaves it partly filled, with Ca)", "on_the_relaxed_bare_face": "each element's outermost atom lies at a depth of 0.0 Å for Ca, 1.3 Å for Bi and 1.4 Å for N", "hse06_gap_eV": 0.6, "r2scan_rvv10_gap_without_spin_orbit_coupling_eV": 0.7, "spin_orbit_coupling_included": true, "bare_ionisation_energy_eV": 1.73, "bare_electron_affinity_eV": 1.13}, "film": {"formula": "CdF2", "space_group": "Fm-3m", "lattice_lengths_A": [5.378, 5.378, 5.378], "face": "(110)", "cells_in_the_ending": 1, "outer_planes_before_relaxing": "CdF₂, CdF₂ at 1.9 Å", "on_the_relaxed_bare_face": "each element's outermost atom lies at a depth of 0.0 Å for F and 0.2 Å for Cd", "note": "The lattice lengths are the unstrained crystal's, and the bare levels the strained film's.", "hse06_gap_eV": 5.22, "r2scan_rvv10_gap_without_spin_orbit_coupling_eV": 3.74, "spin_orbit_coupling_included": true, "bare_ionisation_energy_eV": 9.03, "bare_electron_affinity_eV": 3.81}, "fit": "3 cells of CdF₂(110) on 2 of Ca₃BiN(110), with [1-1-2] along [1-10], in 67.3 Å² and 160 atoms; the film is strained by +4.7% and +4.7% in the plane and −4.8% along its normal", "values": {"valence_offset_eV": null, "conduction_offset_eV": null, "work_of_separation_J_per_m2": 2.54, "shortest_distance_across_A": 2.21, "interface_dipole_eV": null, "alignment": null}, "standard_errors": {"valence_offset_eV": null, "conduction_offset_eV": null, "interface_dipole_eV": null}, "definitions": {"valence_offset_eV": "The film's valence edge less the substrate's.", "conduction_offset_eV": "The film's conduction edge less the substrate's.", "work_of_separation_J_per_m2": "The energy to part the interface into two relaxed slabs, with the film still strained.", "shortest_distance_across_A": "The shortest distance between an atom of the substrate and one of the film.", "interface_dipole_eV": "How far joining raises the film's levels against the substrate's, from where a common vacuum level puts them.", "standard_errors": "Rough allowances for tied endings, a field in a slab, charge in r²SCAN's bands or a semimetal's gap on the k-mesh. They aren't statistical, and leave out the method's own error."}, "search": ["the learned potential PET-MAD, with D3's dispersion, relaxed 32 placings, and has a work of separation of 2.85 J/m² for this one", "Ca₃BiN ends, before relaxing and in one cell of its face, in Ca, CaBiN at 1.7 Å (the cut goes through a plane of Ca₂, and leaves it partly filled, with Ca)", "CdF₂ ends, before relaxing and in one cell of its face, in CdF₂, CdF₂ at 1.9 Å"], "other_endings": [], "bonding": "shortest distance across 2.21 Å (F–Ca, the film's atom first); contacts within 1.17 times their covalent radii and 0.7 Å of both atoms' shortest: F–Ca 17.8 per nm² at 2.21–2.39 Å, Cd–N 1.5 per nm² at 2.22 Å, Cd–Bi 3.0 per nm² at 2.70–2.84 Å", "structure": {"cell_A": [[0.0, 6.897, 0.0], [-9.754, 0.0, 0.0], [0.0, 0.0, 56.0]], "symbols": "Ca Ca Bi N Ca Ca Ca Bi N Ca Ca Ca Bi N Ca Ca Ca Bi N Ca Ca Ca Bi N Ca Ca Ca Bi N Ca Ca Ca Bi N Ca Ca Ca Bi N Ca Ca Ca Bi N Ca Ca Ca Bi N Ca Ca Ca Bi N Ca Ca Ca Bi N Ca Ca Ca Bi N Ca Ca Ca Bi N Ca Cd F F Cd F F Cd F F Cd F F Cd F F Cd F F Cd F F Cd F F Cd F F Cd F F Cd F F Cd F F Cd F F Cd F F Cd F F Cd F F Cd F F Cd F F Cd F F Cd F F Cd F F Cd F F Cd F F Cd F F Cd F F Cd F F Cd F F Cd F F Cd F F Cd F F", "substrate_atoms": 70, "positions_from_the_learned_potential_A": [[-2.44, 5.34, 7.48], [-4.88, 3.28, 8.8], [-4.88, 6.81, 8.83], [-2.44, 3.6, 8.84], [-2.44, 1.62, 10.36], [-2.44, 5.09, 10.67], [-4.88, 0.01, 12.25], [-4.88, 3.4, 12.27], [-2.44, 0.01, 12.27], [-2.44, 5.17, 13.96], [-2.44, 1.72, 13.96], [-4.88, 3.45, 15.69], [-4.88, 0.0, 15.69], [-2.44, 3.45, 15.69], [-2.44, 1.72, 17.41], [-2.44, 5.17, 17.41], [-4.88, 0.0, 19.13], [-4.88, 3.45, 19.13], [-2.44, 0.0, 19.13], [-2.44, 5.17, 20.86], [-2.44, 1.72, 20.86], [-4.88, 3.45, 22.58], [-4.88, 0.0, 22.58], [-2.44, 3.45, 22.58], [-2.44, 1.72, 24.31], [-2.44, 5.17, 24.31], [-4.86, 6.89, 25.95], [-4.9, 3.47, 25.93], [-2.41, 6.89, 25.97], [-2.4, 5.18, 27.84], [-2.38, 1.73, 27.83], [-4.85, 3.44, 29.34], [-4.97, 0.04, 29.06], [-2.46, 3.45, 29.3], [-2.63, 3.22, 31.66], [-7.32, 5.34, 7.48], [-9.75, 3.28, 8.8], [-0.0, 6.81, 8.83], [-7.32, 3.6, 8.84], [-7.31, 1.62, 10.36], [-7.31, 5.09, 10.67], [-9.75, 0.01, 12.25], [-0.0, 3.4, 12.27], [-7.32, 0.01, 12.27], [-7.32, 5.17, 13.96], [-7.32, 1.72, 13.96], [0.0, 3.45, 15.69], [0.0, 0.0, 15.69], [-7.32, 3.45, 15.69], [-7.32, 1.72, 17.41], [-7.32, 5.17, 17.41], [0.0, 0.0, 19.13], [0.0, 3.45, 19.13], [-7.32, 0.0, 19.13], [-7.32, 5.17, 20.86], [-7.32, 1.72, 20.86], [0.0, 3.45, 22.58], [0.0, 0.0, 22.58], [-7.32, 3.45, 22.58], [-7.32, 1.72, 24.31], [-7.32, 5.17, 24.31], [-0.01, 6.87, 25.99], [-0.01, 3.46, 25.97], [-7.33, 0.01, 25.99], [-7.39, 5.18, 27.88], [-7.38, 1.81, 27.62], [-0.05, 3.49, 29.68], [-9.72, 0.01, 29.47], [-7.32, 3.42, 29.45], [-6.85, 4.47, 31.94], [-0.12, 3.27, 48.32], [-7.52, 3.17, 48.51], [-8.98, 1.07, 48.52], [-0.12, 6.72, 46.81], [-0.96, 2.07, 46.65], [-9.03, 4.48, 46.65], [-0.12, 3.27, 44.87], [-7.44, 3.26, 44.91], [-9.05, 0.99, 44.9], [-6.62, 4.42, 43.1], [-0.94, 2.11, 43.1], [-9.05, 4.44, 43.1], [-0.12, 3.27, 41.29], [-7.44, 3.26, 41.29], [-9.05, 0.99, 41.29], [-0.12, 6.72, 39.48], [-0.94, 2.11, 39.48], [-9.05, 4.44, 39.48], [-0.12, 3.27, 37.67], [-7.44, 3.26, 37.67], [-9.05, 0.99, 37.67], [-0.16, 6.75, 35.9], [-0.98, 2.09, 35.83], [-8.94, 4.24, 35.78], [-0.16, 3.27, 34.06], [-7.32, 2.43, 32.73], [-9.22, 0.97, 33.93], [-0.43, 6.5, 32.28], [-2.18, 1.11, 32.29], [-0.41, 3.33, 31.86], [-3.37, 5.57, 48.32], [-1.02, 5.47, 48.51], [-2.48, 3.37, 48.52], [-3.37, 2.13, 46.81], [-4.22, 4.37, 46.65], [-2.53, 6.78, 46.65], [-3.37, 5.57, 44.87], [-0.94, 5.56, 44.91], [-2.54, 3.29, 44.9], [-0.12, 6.72, 43.1], [-4.19, 4.41, 43.1], [-2.55, 6.74, 43.1], [-3.37, 5.57, 41.29], [-0.94, 5.56, 41.29], [-2.55, 3.29, 41.29], [-3.37, 2.12, 39.48], [-4.19, 4.41, 39.48], [-2.55, 6.74, 39.48], [-3.37, 5.57, 37.67], [-0.94, 5.56, 37.67], [-2.55, 3.29, 37.67], [-3.37, 2.1, 35.89], [-4.25, 4.26, 35.99], [-2.68, 6.8, 35.85], [-3.48, 5.41, 34.29], [-1.13, 5.54, 34.21], [-2.64, 3.25, 34.03], [-4.11, 0.28, 31.62], [-4.86, 3.41, 31.56], [-2.84, 5.41, 32.16], [-6.62, 0.97, 48.32], [-4.27, 0.87, 48.51], [-5.73, 5.67, 48.52], [-6.62, 4.42, 46.81], [-7.47, 6.67, 46.65], [-5.78, 2.18, 46.65], [-6.62, 0.97, 44.87], [-4.19, 0.96, 44.91], [-5.8, 5.59, 44.9], [-3.37, 2.12, 43.1], [-7.44, 6.71, 43.1], [-5.8, 2.14, 43.1], [-6.62, 0.97, 41.29], [-4.19, 0.96, 41.29], [-5.8, 5.59, 41.29], [-6.62, 4.42, 39.48], [-7.44, 6.71, 39.48], [-5.8, 2.14, 39.48], [-6.62, 0.97, 37.67], [-4.19, 0.96, 37.67], [-5.8, 5.59, 37.67], [-6.62, 4.38, 35.95], [-7.52, 6.59, 35.83], [-5.94, 2.08, 35.68], [-6.79, 0.73, 34.06], [-4.48, 0.54, 33.78], [-5.81, 5.02, 33.97], [-7.36, 1.48, 30.58], [-8.62, 5.03, 33.1], [-6.63, 6.76, 32.03]], "relaxed_positions_A": [[-2.44, 5.34, 7.48], [-4.88, 3.28, 8.8], [-4.88, 6.81, 8.83], [-2.44, 3.6, 8.84], [-2.44, 1.62, 10.36], [-2.44, 5.09, 10.67], [-4.88, 0.01, 12.25], [-4.88, 3.4, 12.27], [-2.44, 0.01, 12.27], [-2.44, 5.17, 13.96], [-2.44, 1.72, 13.96], [-4.88, 3.45, 15.69], [-4.88, 0.0, 15.69], [-2.44, 3.45, 15.69], [-2.44, 1.72, 17.41], [-2.44, 5.17, 17.41], [-4.88, 0.0, 19.13], [-4.88, 3.45, 19.13], [-2.44, 0.0, 19.13], [-2.44, 5.17, 20.86], [-2.44, 1.72, 20.86], [-4.88, 3.45, 22.58], [-4.88, 0.0, 22.58], [-2.44, 3.45, 22.58], [-2.44, 1.72, 24.31], [-2.44, 5.17, 24.31], [-4.86, 6.89, 25.96], [-4.89, 3.46, 25.98], [-2.42, 6.89, 26.0], [-2.42, 5.16, 27.84], [-2.41, 1.7, 27.84], [-4.86, 3.41, 29.37], [-4.99, -0.01, 29.12], [-2.47, 3.42, 29.32], [-2.61, 3.26, 31.66], [-7.32, 5.34, 7.48], [-9.75, 3.28, 8.8], [-0.0, 6.81, 8.83], [-7.32, 3.6, 8.84], [-7.31, 1.62, 10.36], [-7.31, 5.09, 10.67], [-9.75, 0.01, 12.25], [-0.0, 3.4, 12.27], [-7.32, 0.01, 12.27], [-7.32, 5.17, 13.96], [-7.32, 1.72, 13.96], [0.0, 3.45, 15.69], [0.0, 0.0, 15.69], [-7.32, 3.45, 15.69], [-7.32, 1.72, 17.41], [-7.32, 5.17, 17.41], [0.0, 0.0, 19.13], [0.0, 3.45, 19.13], [-7.32, 0.0, 19.13], [-7.32, 5.17, 20.86], [-7.32, 1.72, 20.86], [0.0, 3.45, 22.58], [0.0, 0.0, 22.58], [-7.32, 3.45, 22.58], [-7.32, 1.72, 24.31], [-7.32, 5.17, 24.31], [-0.02, 6.87, 25.98], [-0.01, 3.45, 26.02], [-7.34, 0.0, 26.04], [-7.4, 5.18, 27.89], [-7.36, 1.8, 27.6], [-0.06, 3.46, 29.64], [-9.76, -0.01, 29.46], [-7.33, 3.42, 29.5], [-6.86, 4.49, 31.89], [-0.13, 3.27, 48.29], [-7.53, 3.17, 48.48], [-8.99, 1.06, 48.49], [-0.13, 6.72, 46.77], [-0.98, 2.06, 46.62], [-9.04, 4.47, 46.62], [-0.13, 3.27, 44.84], [-7.46, 3.25, 44.88], [-9.06, 0.98, 44.87], [-6.63, 4.42, 43.07], [-0.95, 2.1, 43.07], [-9.06, 4.43, 43.07], [-0.13, 3.27, 41.26], [-7.45, 3.25, 41.26], [-9.06, 0.98, 41.26], [-0.13, 6.71, 39.45], [-0.95, 2.1, 39.45], [-9.06, 4.43, 39.45], [-0.13, 3.27, 37.64], [-7.45, 3.25, 37.64], [-9.06, 0.98, 37.64], [-0.15, 6.74, 35.83], [-0.96, 2.12, 35.79], [-8.94, 4.27, 35.79], [-0.05, 3.27, 34.0], [-7.38, 2.56, 32.9], [-9.2, 0.96, 33.94], [-0.41, 6.51, 32.25], [-2.13, 1.18, 32.41], [-0.39, 3.39, 31.84], [-3.38, 5.57, 48.29], [-1.03, 5.47, 48.48], [-2.49, 3.36, 48.49], [-3.38, 2.12, 46.77], [-4.23, 4.36, 46.62], [-2.54, 6.77, 46.62], [-3.38, 5.57, 44.84], [-0.95, 5.55, 44.88], [-2.56, 3.28, 44.87], [-0.13, 6.71, 43.07], [-4.2, 4.4, 43.07], [-2.56, 6.73, 43.07], [-3.38, 5.56, 41.26], [-0.95, 5.55, 41.26], [-2.56, 3.28, 41.26], [-3.38, 2.12, 39.45], [-4.2, 4.4, 39.45], [-2.56, 6.73, 39.45], [-3.38, 5.56, 37.64], [-0.95, 5.55, 37.64], [-2.56, 3.28, 37.64], [-3.38, 2.08, 35.78], [-4.27, 4.26, 35.98], [-2.65, 6.81, 35.87], [-3.47, 5.44, 34.28], [-1.12, 5.52, 34.22], [-2.66, 3.3, 34.03], [-4.02, 0.34, 31.6], [-4.86, 3.42, 31.59], [-2.81, 5.44, 32.18], [-6.64, 0.97, 48.29], [-4.28, 0.87, 48.48], [-5.74, 5.66, 48.49], [-6.63, 4.42, 46.77], [-7.48, 6.66, 46.62], [-5.79, 2.17, 46.62], [-6.63, 0.97, 44.84], [-4.2, 0.96, 44.88], [-5.81, 5.58, 44.87], [-3.38, 2.12, 43.07], [-7.45, 6.7, 43.07], [-5.81, 2.13, 43.07], [-6.63, 0.97, 41.26], [-4.2, 0.95, 41.26], [-5.81, 5.58, 41.26], [-6.63, 4.42, 39.45], [-7.45, 6.7, 39.45], [-5.81, 2.13, 39.45], [-6.63, 0.97, 37.64], [-4.2, 0.95, 37.64], [-5.81, 5.58, 37.64], [-6.63, 4.38, 35.87], [-7.5, 6.61, 35.84], [-5.95, 2.1, 35.69], [-6.77, 0.75, 34.04], [-4.45, 0.61, 33.85], [-5.78, 5.09, 33.95], [-7.39, 1.46, 30.55], [-8.57, 5.08, 33.17], [-6.69, 6.8, 32.05]], "largest_force_eV_per_A": 0.063}, "notes_on_the_results": {"warnings": ["Ca₃BiN's bare levels, and so the dipole, are those of its partly filled plane, and may be far from a real surface's. So may the line-up, where the crystals hardly bond.", "The slab of CdF₂ carries a field. The values are less sure for that.", "The joined cell has rearranged, moving an atom of Ca in Ca₃BiN by 2.0 Å and an atom of Cd in CdF₂ by 3.5 Å, and another search could end elsewhere.", "The crystals have begun to react or mix, and the values include that. These atoms have lost at least half of their shortest bonds to their own crystal, and are bonded to the other: 2 F of CdF₂ (from Cd to Ca) and 1 Cd of CdF₂ (from F to N).", "The comparison with measurements had no search of the whole zone, and took every spin–orbit shift from r²SCAN, so it doesn't test how the edges of Ca₃BiN are found here."], "why_null": "Values of valence_offset_eV, conduction_offset_eV, interface_dipole_eV and alignment that aren't known to be sound are left out."}, "run_times": ["structure search with the learned potential PET-MAD and D3 (160 atoms): 474 s on 16 vCPUs (Intel Xeon).", "r²SCAN+rVV10 potentials and edges of a bulk crystal in our DFT code, 2 runs (3 to 5 atoms): 5 to 8 s each on 16 vCPUs (AMD EPYC).", "HSE06 band edges of a bulk crystal in our DFT code, 2 runs (3 to 5 atoms): 5 to 7 s each on 16 vCPUs (AMD EPYC).", "r²SCAN+rVV10 relaxation of a slab in our DFT code, 3 runs (70 to 160 atoms): 63 to 338 s each on 16 vCPUs (AMD EPYC, Intel Xeon).", "r²SCAN+rVV10 single point of a slab in our DFT code, 3 runs (70 to 160 atoms): 36 to 196 s each on 16 vCPUs (AMD EPYC).", "HSE06 band edges of Ca₃BiN, at listed points and over the zone, in our DFT code (5 atoms): 8 s on 16 vCPUs (AMD EPYC).", "HSE06 band edges of Ca₃BiN over the zone, without and with spin–orbit coupling, each started from r²SCAN, in our DFT code (5 atoms): 58 s on 16 vCPUs (Intel Xeon).", "HSE06 band edges of CdF₂, at listed points and over the zone, in our DFT code (3 atoms): 8 s on 16 vCPUs (Intel Xeon)."]}